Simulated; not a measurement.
{"series": "Adsorption of ethyl compounds, EtX, on hydroxylated α-Al₂O₃(0001), with 15.3 bridging OH per nm², beyond DFT", "what_changes": "the head group X", "about": "These values are gathered from the members' own records, and the series may have further members that aren't given here. A pair of members is compared in the methods that have both. The methods disagree on it if two put it in opposite orders, each by more than any stated margin, and it's otherwise too close to tell if one is within that margin. Signs are counted likewise. A percentage is null where the mean size is within the margin. Agreement between methods doesn't show that they're right.", "quantities": [{"quantity": "adsorption energy, in eV", "methods_and_checks": ["Plane-wave PAW DFT, with one adsorbate in a periodic slab's cell. A learned potential proposed the poses, r²SCAN+rVV10 relaxed the best, and the other functionals took its lowest structure, which they relaxed again on metals and left as it was elsewhere, so another form may be lower in them. Each value is for the lowest structure found in which the adsorbate stays whole, counted from the clean slab and the free adsorbate, and is negative for binding. A member that reacted in every start, or in effect in its lowest structure, is missing. Reactions weren't searched for and no barrier was calculated, so a member with no remark on a lower product may be only metastable too. Members can also differ in their cell, as each one's coverage shows, and unlike surfaces in their slab's thickness and in how fully they're ended. The methods beyond DFT are single points on r²SCAN+rVV10's structures. The RPA takes the whole slab and PBEsol's orbitals, and rSE adds renormalised single excitations. A CCSD(T)-corrected value is RPA+rSE's on the slab, or failing that r²SCAN+rVV10's, plus CCSD(T)'s difference from it on a capped cluster."], "members": [{"member": "EtOH", "note": "0.7 per nm²; hydrogen-bonded; in r²SCAN+rVV10 its class is unchecked against measurements; in RPA+rSE its class is unchecked against measurements", "RPA+rSE": -0.72, "RPA": -0.57, "r²SCAN+rVV10": -0.78, "rev-vdW-DF2": -0.73, "RPBE-D3": -0.72, "HSE06-D3": -0.78, "ωB97M-V": -0.74}, {"member": "EtSH", "note": "0.7 per nm²; hydrogen-bonded; in r²SCAN+rVV10 its class is unchecked against measurements; in RPA+rSE its class is unchecked against measurements", "RPA+rSE": -0.51, "RPA": -0.35, "r²SCAN+rVV10": -0.58, "rev-vdW-DF2": -0.53, "RPBE-D3": -0.6, "HSE06-D3": -0.66, "ωB97M-V": -0.55}], "agreement": {"margin": 0.05, "all methods": {"on_each_member's_sign": {"agree": 2, "disagree": 0}, "on_each_pair's_order": {"agree": 1, "disagree": 0}}, "RPA against RPA+rSE": {"on_each_member's_sign": {"agree": 2, "disagree": 0}, "on_each_pair's_order": {"agree": 1, "disagree": 0}, "mean_difference": 0.155, "mean_absolute_difference_as_percent_of_the_mean_size": 25.2, "mean_absolute_difference_in_changes_between_members_as_percent_of_their_mean_size": 4.8}, "r²SCAN+rVV10 against RPA+rSE": {"on_each_member's_sign": {"agree": 2, "disagree": 0}, "on_each_pair's_order": {"agree": 1, "disagree": 0}, "mean_difference": -0.065, "mean_absolute_difference_as_percent_of_the_mean_size": 10.6, "mean_absolute_difference_in_changes_between_members_as_percent_of_their_mean_size": 4.8}, "rev-vdW-DF2 against RPA+rSE": {"on_each_member's_sign": {"agree": 2, "disagree": 0}, "on_each_pair's_order": {"agree": 1, "disagree": 0}, "mean_difference": -0.015, "mean_absolute_difference_as_percent_of_the_mean_size": 2.4, "mean_absolute_difference_in_changes_between_members_as_percent_of_their_mean_size": 4.8}, "RPBE-D3 against RPA+rSE": {"on_each_member's_sign": {"agree": 2, "disagree": 0}, "on_each_pair's_order": {"agree": 1, "disagree": 0}, "mean_difference": -0.045, "mean_absolute_difference_as_percent_of_the_mean_size": 7.3, "mean_absolute_difference_in_changes_between_members_as_percent_of_their_mean_size": 42.9}, "HSE06-D3 against RPA+rSE": {"on_each_member's_sign": {"agree": 2, "disagree": 0}, "on_each_pair's_order": {"agree": 1, "disagree": 0}, "mean_difference": -0.105, "mean_absolute_difference_as_percent_of_the_mean_size": 17.1, "mean_absolute_difference_in_changes_between_members_as_percent_of_their_mean_size": 42.9}, "ωB97M-V against RPA+rSE": {"on_each_member's_sign": {"agree": 2, "disagree": 0}, "on_each_pair's_order": {"agree": 1, "disagree": 0}, "mean_difference": -0.03, "mean_absolute_difference_as_percent_of_the_mean_size": 4.9, "mean_absolute_difference_in_changes_between_members_as_percent_of_their_mean_size": 9.5}}}]}